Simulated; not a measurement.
{"series": "180° walls in monolayers of NbOI₂'s type, with X and Br", "what_changes": "the element X", "about": "These values are gathered from the members' own records, and the series may have further members that aren't given here. A pair of members is compared in the methods that have both. The methods disagree on it if two put it in opposite orders, each by more than any stated margin, and it's otherwise too close to tell if one is within that margin. Signs are counted likewise. A percentage is null where the mean size is within the margin. Agreement between methods doesn't show that they're right.", "quantities": [{"quantity": "the lower wall's energy in the wider stripes, in meV/Å", "methods_and_checks": ["Plane-wave PAW DFT in VASP, for free-standing layers with static nuclei, each in its method's own structure. Each layer's type of structure is assumed, and it may never have been made in that form. These walls weren't checked against measurements."], "members": [{"member": "NbOBr₂", "r²SCAN+rVV10": 0.16, "PBEsol": 0.18}, {"member": "TiOBr₂", "r²SCAN+rVV10": 0.08, "PBEsol": 0.5, "LDA": 0.44}], "agreement": {"margin": 0.1, "all methods": {"on_each_member's_sign": {"agree": 1, "disagree": 0, "too_close_to_tell": 1}, "on_each_pair's_order": {"agree": 0, "disagree": 0, "too_close_to_tell": 1}}, "PBEsol against r²SCAN+rVV10": {"on_each_member's_sign": {"agree": 1, "disagree": 0, "too_close_to_tell": 1}, "on_each_pair's_order": {"agree": 0, "disagree": 0, "too_close_to_tell": 1}, "mean_difference": 0.22, "mean_absolute_difference_as_percent_of_the_mean_size": 183.3, "mean_absolute_difference_in_changes_between_members_as_percent_of_their_mean_size": null}}}]}